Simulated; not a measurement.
{"formula": "Sr10(AsO4)6S", "space_group": "P-3", "property": "orbital make-up of the electronic states", "method": {"name": "r²SCAN, with Löwdin's projections of the states", "program": "our DFT code", "known_error": "In our tests on 61 crystals, our DFT code and VASP agreed within 0.05 eV on a centre and 1 point on a share nine times in ten, but another choice of orbitals often changes a share by 10 to 60% of itself, and typically moves a centre by 0.1 eV, or by 0.3 for an early metal's d and 0.7 for a metal's p."}, "notes": ["Our DFT code projects the states on free atoms' orbitals, made orthogonal by Löwdin's method, and our own script averages over energy, so counts and shares are approximate.", "A shell's centre is the mean energy of the middle 80% of its filled states, over all its element's atoms, and its marks are the means around their 10% and 90% points. Its count includes its share of the bonds, so a formally empty shell has one too.", "What a shell has below the lowest energy that is counted, as in the 2s bands of N, O and F, is left out, so its count can be short.", "Energies are from the valence-band top, and states are counted down to −12 eV, or −17 for As 4s. A shell may have gaps between its marks, so its centre is a mean and needn't be a level. Weight in a distant band can pull a mark far out, and the centre too.", "The shares of the highest filled and the lowest empty state are means over any states that are degenerate with them. Those within 0.3 eV can differ, since a flatter band nearby can outweigh that state.", "The empty d shell of Sr is projected on for the shares, and not for the counts.", "The d shell of Sr is wide enough to take in part of the neighbours' states, so its weight in the filled states can be too high.", "The remaining notes are on the crystal's structure and ground state.", "The gap in r²SCAN is typically 20 to 30% too narrow, by our tests."], "caution": "Some of these results are doubtful; see the notes after them.", "values": {"filled_shells": {"As 4s": {"electrons_per_atom": 0.5, "centre_eV": -8.7, "lower_mark_eV": -9.4, "upper_mark_eV": -8.6}, "As 4p": {"electrons_per_atom": 1.2, "centre_eV": -5.28, "lower_mark_eV": -5.7, "upper_mark_eV": -4.4}, "O 2p": {"electrons_per_atom": 5.1, "centre_eV": -2.99, "lower_mark_eV": -5.9, "upper_mark_eV": -1.7}, "S 3p": {"electrons_per_atom": 5.4, "centre_eV": -0.19, "lower_mark_eV": -0.9, "upper_mark_eV": 0.0}}, "shares_within_0.3_eV_of_the_valence_band_top_percent": {"S 3p": 76, "O 2p": 10, "Sr 4d": 10, "the rest": 4}, "shares_within_0.3_eV_of_the_conduction_band_bottom_percent": {"O 2p": 12, "Sr 4d": 11, "As 4s": 9, "As 4p": 1, "the rest": 68}, "shares_of_the_highest_filled_state_percent": {"S 3p": 77, "O 2p": 11, "Sr 4d": 8, "the rest": 3}, "shares_of_the_lowest_empty_state_percent": {"O 2p": 10, "Sr 4d": 9, "As 4s": 8, "the rest": 72}}, "structure": {"cell": {"a": 10.109, "c": 7.326}, "sites": [["Sr", "2d", "1/3", "2/3", 0.0154], ["Sr", "2d", "1/3", "2/3", 0.5207], ["Sr", "6g", 0.0123, 0.2559, 0.7566], ["As", "6g", 0.0279, 0.3985, 0.2539], ["O", "6g", 0.0694, 0.3029, 0.4121], ["O", "6g", 0.1065, 0.3866, 0.0557], ["O", "6g", 0.1165, 0.5885, 0.3], ["O", "6g", 0.1637, 0.6799, 0.7584], ["S", "1a", 0, 0, 0]], "relaxed_in": "r²SCAN", "starting_structure": "a guess, made by putting other elements into another crystal's structure, and relaxing or resizing it with learned potentials"}, "ground_state": {"method": "r²SCAN", "program": "our DFT code", "energy_above_hull_meV_per_atom": 0, "magnetic_order": "none"}, "notes_on_the_results": {"notes": ["The rest of the states lies in shells that aren't named, such as most elements' outer s, or in no orbital, as between the atoms. At the conduction-band bottom it is so large that the named shells are a poor description. Most metals' empty p shells aren't projected on, so their neighbours' counts and shares take in part of that weight."]}, "run_times": {"this_property": ["Our DFT code, r²SCAN single point with density of states, 2 runs (41 atoms, 36 k-points, 392-point k-mesh for the density of states): 80 s to 1.8 min each on 16 vCPUs (AMD EPYC).", "Of these, the runs added for the analysis of the shells (methods run: r²SCAN) used 28 vCPU-minutes.", "Of these, the runs added for the analysis of the band edges (methods run: r²SCAN) used 21 vCPU-minutes.", "A calculation may also rest on runs that weren't added for it."]}}